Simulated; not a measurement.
{"formula": "Zn2NF", "space_group": "Pna2_1", "property": "phonon spectrum", "method": {"name": "harmonic phonons by finite displacements in r²SCAN", "program": "The DFT code for the forces and phonopy 4.13 for the dynamical matrices, with our own scripts for the force constants, their interpolation and the sums", "known_error": "In our tests of r²SCAN on insulators without moments, the highest optical frequency at Γ, without any longitudinal shift, was typically 1.3% from the measured one (91 crystals) and the entropy at 298 K 1.2% (62), with nine in ten within about 6 and 4%, but one soft polar mode was 30% too low. Those tests had phonopy's usual interpolation, and not this one, which hasn't been tested against measurement. It's least sure for the softest sound waves, which it can make too stiff or too soft, and so for the displacements, above all in layers, chains or molecules."}, "notes": ["The force constants are from frozen waves at 8 distinct wavevectors, on a superlattice that is at least 11 Å across.", "The LO–TO splitting is from Born charges and ε∞ found by perturbation theory with r²SCAN.", "The optical frequencies at Γ are without the shift of the longitudinal modes.", "The sums over the modes are given whether or not the crystal survives to each temperature, and leave out anharmonicity and thermal expansion.", "An instability between the calculated wavevectors could be missed, as could a weak one to a uniform strain.", "The Debye temperature is that of a Debye spectrum with the same mean frequency, and can lie far from the usual one, which rests on the sound waves.", "Wavevectors q are in the reciprocal axes of the conventional cell.", "The remaining notes are on the crystal's structure and ground state.", "The gap in r²SCAN is typically 20 to 30% too narrow, by our tests."], "caution": "The crystal's structure or ground state is in some doubt; see the notes after the results.", "values": {"has_imaginary_modes": false, "highest_frequency_cm-1": 809, "optical_frequencies_at_gamma_cm-1": [42, 58, 61, 70, 84, 90, 97, 100, 102, 110, 120, 124, 141, 141, 144, 150, 152, 154, 174, 175, 176, 183, 196, 199, 220, 222, 244, 283, 345, 346, 347, 361, 382, 583, 588, 601, 606, 621, 624, 667, 683, 708, 709, 765, 772], "highest_longitudinal_frequency_at_gamma_cm-1": 809, "frequencies_at_zone_boundary_cm-1": {"q = (0, 1/2, 1/2)": [25, 25, 59, 59, 77, 77, 86, 86, 93, 93, 108, 108, 118, 118, 128, 128, 136, 136, 138, 138, 168, 168, 186, 186, 191, 191, 212, 212, 224, 224, 299, 299, 353, 353, 379, 379, 598, 598, 607, 607, 627, 627, 648, 648, 754, 754, 756, 756], "q = (0, 1/2, 0)": [35, 35, 43, 43, 65, 65, 79, 79, 95, 95, 104, 104, 116, 116, 120, 120, 137, 137, 159, 159, 170, 170, 178, 178, 188, 188, 200, 200, 228, 228, 325, 325, 346, 346, 393, 393, 592, 592, 601, 601, 624, 624, 684, 684, 713, 713, 769, 769], "q = (1/2, 0, 0)": [44, 44, 51, 51, 72, 72, 79, 79, 87, 87, 97, 97, 116, 116, 134, 134, 151, 151, 158, 158, 171, 171, 183, 183, 191, 191, 209, 209, 232, 232, 317, 317, 344, 344, 380, 380, 593, 593, 609, 609, 628, 628, 674, 674, 714, 714, 769, 769], "q = (1/2, 1/2, 0)": [51, 51, 55, 55, 76, 76, 83, 83, 87, 87, 104, 104, 128, 128, 132, 132, 143, 143, 145, 145, 168, 168, 179, 179, 191, 191, 209, 209, 234, 234, 320, 320, 344, 344, 386, 386, 594, 594, 614, 614, 621, 621, 675, 675, 712, 712, 769, 769], "q = (1/2, 0, 1/2)": [57, 57, 57, 57, 88, 88, 88, 88, 111, 111, 111, 111, 123, 123, 123, 123, 134, 134, 134, 134, 159, 159, 159, 159, 207, 207, 207, 207, 274, 274, 274, 274, 360, 360, 360, 360, 609, 609, 609, 609, 636, 636, 636, 636, 754, 754, 754, 754], "q = (0, 0, 1/2)": [61, 61, 68, 68, 82, 82, 84, 84, 98, 98, 115, 115, 115, 115, 124, 124, 126, 126, 140, 140, 144, 144, 186, 186, 188, 188, 213, 213, 240, 240, 298, 298, 353, 353, 383, 383, 595, 595, 607, 607, 631, 631, 642, 642, 744, 744, 771, 771], "q = (1/2, 1/2, 1/2)": [61, 61, 63, 63, 70, 70, 72, 72, 104, 104, 109, 109, 113, 113, 122, 122, 140, 140, 153, 153, 162, 162, 170, 170, 206, 206, 209, 209, 269, 269, 273, 273, 357, 357, 362, 362, 608, 608, 610, 610, 631, 631, 641, 641, 748, 748, 757, 757]}, "dispersion_cm-1": {"(ζ, 0, 0)": {"ζ = 0": [0, 0, 0, 42, 58, 61, 70, 84, 90, 97, 102, 110, 120, 124, 125, 141, 141, 144, 150, 152, 174, 175, 176, 177, 183, 199, 204, 222, 230, 244, 285, 345, 346, 347, 361, 412, 583, 588, 601, 606, 624, 649, 667, 685, 708, 722, 765, 772], "ζ = 1/4*": [29, 33, 49, 52, 63, 66, 71, 77, 97, 100, 101, 104, 106, 115, 135, 137, 139, 147, 154, 159, 164, 174, 183, 185, 186, 194, 210, 214, 230, 240, 296, 335, 344, 347, 366, 401, 589, 592, 598, 613, 620, 643, 669, 682, 709, 719, 766, 771], "ζ = 1/2": [44, 44, 51, 51, 72, 72, 79, 79, 87, 87, 97, 97, 116, 116, 134, 134, 151, 151, 158, 158, 171, 171, 183, 183, 191, 191, 209, 209, 232, 232, 317, 317, 344, 344, 380, 380, 593, 593, 609, 609, 628, 628, 674, 674, 714, 714, 769, 769]}, "(0, ζ, 0)": {"ζ = 0": [0, 0, 0, 42, 58, 61, 70, 84, 90, 97, 100, 102, 115, 120, 124, 141, 144, 146, 152, 152, 154, 174, 176, 179, 183, 196, 199, 220, 223, 244, 283, 345, 347, 350, 382, 403, 583, 588, 601, 618, 621, 624, 679, 683, 709, 719, 765, 772], "ζ = 1/4*": [23, 24, 33, 40, 62, 70, 71, 72, 98, 99, 99, 102, 117, 118, 126, 127, 131, 144, 156, 160, 162, 171, 175, 178, 187, 195, 195, 214, 225, 233, 300, 343, 345, 346, 385, 400, 588, 590, 599, 613, 620, 626, 681, 684, 710, 717, 766, 771], "ζ = 1/2": [35, 35, 43, 43, 65, 65, 79, 79, 95, 95, 104, 104, 116, 116, 120, 120, 137, 137, 159, 159, 170, 170, 178, 178, 188, 188, 200, 200, 228, 228, 325, 325, 346, 346, 393, 393, 592, 592, 601, 601, 624, 624, 684, 684, 713, 713, 769, 769]}, "(0, 0, ζ)": {"ζ = 0": [0, 0, 0, 42, 58, 61, 70, 84, 95, 97, 100, 102, 110, 120, 124, 141, 141, 145, 150, 154, 156, 174, 175, 176, 183, 196, 208, 220, 222, 244, 283, 346, 347, 361, 382, 386, 587, 588, 601, 606, 621, 624, 667, 683, 708, 709, 765, 809], "ζ = 1/4*": [34, 34, 50, 66, 69, 77, 78, 85, 96, 98, 100, 108, 113, 120, 125, 129, 130, 136, 143, 143, 159, 163, 168, 173, 195, 196, 217, 220, 222, 264, 265, 330, 348, 359, 382, 384, 590, 594, 603, 609, 617, 629, 658, 662, 721, 735, 761, 799], "ζ = 1/2": [61, 61, 68, 68, 82, 82, 84, 84, 98, 98, 115, 115, 115, 115, 124, 124, 126, 126, 140, 140, 144, 144, 186, 186, 188, 188, 213, 213, 240, 240, 298, 298, 353, 353, 383, 383, 595, 595, 607, 607, 631, 631, 642, 642, 744, 744, 771, 771]}}, "density_of_states": {"bin_width_cm-1": 50, "percent_of_modes": [3, 17, 20, 14, 8, 3, 5, 6, 0, 0, 0, 4, 10, 3, 4, 4, 0]}, "mean_frequency_cm-1": 292, "mean_frequency_by_element_cm-1": {"Zn": 176, "N": 603, "F": 211}, "debye_temperature_of_the_mean_frequency_K": 559, "widest_gap_cm-1": 171, "branch_groups": [{"branches": 36, "range_cm-1": [0, 412], "kinetic_energy_percent": {"Zn": 63, "F": 33}}, {"branches": 8, "range_cm-1": [583, 685], "kinetic_energy_percent": {"N": 90}}, {"branches": 4, "range_cm-1": [708, 809], "kinetic_energy_percent": {"N": 84, "Zn": 15}}], "zero_point_energy_meV_per_atom": 54.2, "vibrational_free_energy_meV_per_atom": {"50 K": 54, "100 K": 50, "200 K": 34, "298 K": 10, "600 K": -103, "1000 K": -309}, "vibrational_entropy_J_per_K_mol_atoms": {"50 K": 3.4, "100 K": 9.8, "200 K": 20.1, "298 K": 27.6, "600 K": 43.1, "1000 K": 55.3}, "isochoric_heat_capacity_J_per_K_mol_atoms": {"50 K": 6.3, "100 K": 12.1, "200 K": 17.5, "298 K": 20.3, "600 K": 23.4, "1000 K": 24.4}, "isochoric_specific_heat_at_298_K_J_per_g_K": 0.496, "mean_on_site_force_constant_N_per_m": {"Zn": 202, "N": 325, "F": 65}, "rms_displacement_along_one_axis_at_298_K_Å": {"Zn": 0.118, "N": 0.104, "F": 0.156}, "rms_displacement_along_one_axis_at_0_K_Å": {"Zn": 0.048, "N": 0.054, "F": 0.077}, "rms_displacement_by_axis_at_298_K_Å": {"Zn": {"a": 0.116, "b": 0.123, "c": 0.113}, "N": {"a": 0.096, "b": 0.115, "c": 0.101}, "F": {"a": 0.145, "b": 0.174, "c": 0.149}}}, "structure": {"cell": {"a": 5.866, "b": 7.356, "c": 6.004}, "sites": [["Zn", "4a", 0.0285, 0.0037, 0], ["Zn", "4a", 0.0877, 0.6522, 0.2461], ["N", "4a", 0.0846, 0.1242, 0.7369], ["F", "4a", 0.0782, 0.5373, 0.5702]], "relaxed_in": "r²SCAN", "starting_structure": "a guess, made by putting other elements into another crystal's structure, and relaxing or resizing it with learned potentials"}, "ground_state": {"method": "r²SCAN", "program": "dft", "energy_above_hull_meV_per_atom": 8, "magnetic_order": "none"}, "notes_on_the_results": {"notes": ["For the interpolation, each force constant, apart from the dipoles' part, which is summed by Ewald's method, is shared among its pair's periodic images, with weights that fall as the seventh power of their distance, and the shares are then adjusted to meet Born and Huang's conditions of rotational invariance and zero stress. That leaves the modes at the superlattice's own wavevectors as they were calculated.", "The zone's boundary is listed only where a wave doubles the cell. The softest mode there has 82% of its kinetic energy on Zn.", "The dispersion's lines are in the reciprocal axes of the conventional cell, and run from Γ up to the wave that doubles the primitive cell. A point with * is interpolated, which is least sure for the lowest branches, and can make a real mode imaginary, or an imaginary one real. At ζ = 0 the longitudinal modes have their shift for that direction.", "The remaining notes are on the crystal's structure and ground state.", "The crystal lies 8 meV per atom above another structure of this formula, one from our own calculations in space group Pbam."]}, "run_times": {"this_property": ["r²SCAN single point (16 atoms, 128 k-points): 33 s on 4 vCPUs (AMD EPYC).", "r²SCAN single point, 109 runs: from 10 s (16 atoms, 128 k-points) to 34 s (32 atoms, 64 k-points) on 16 vCPUs, summing to 44 min.", "r²SCAN DFPT permittivity and Born charges with their ground state (16 atoms, 72 k-points, further k-points of its own for the field's response): 49 s on 16 vCPUs (AMD EPYC).", "phonopy, phonon spectrum and thermal properties from given force constants (16 atoms): 3 s on 4 vCPUs (AMD EPYC).", "phonopy, phonon spectrum and thermal properties from given force constants (16 atoms): 11 s on 1 vCPU (Intel Xeon).", "phonopy, phonon density of states from given force constants (16 atoms): 3 s on 1 vCPU (Intel Xeon).", "phonopy, phonon dispersion from given force constants (16 atoms): 1 s on 1 vCPU (Intel Xeon).", "Together these used 12 vCPU-hours."]}}